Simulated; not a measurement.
{"formula": "NiZr4S8", "space_group": "C2/m", "property": "Bader charges", "method": {"name": "r²SCAN, with Bader's analysis of the density", "program": "our DFT code", "known_error": "In our tests on over 100 crystals, our DFT code's and VASP's mean charges of an element differed by 0.01 e in the median, and by about 0.3 e at most, in perchlorates, where our DFT code's match a calculation with all the electrons."}, "notes": ["A Bader charge is not an oxidation state: in a salt it's usually smaller, and in an alloy it also counts how the atoms share the space.", "Our own script averages the atoms' charges, and gives any maximum of the density on a bond between two like atoms of a non-metal or metalloid to those atoms.", "Electrons between the atoms, as in an electride, count as an atom's unless the density has a maximum there.", "The remaining notes are on the crystal's structure and ground state.", "Without a U, r²SCAN can turn an insulating sulfide or selenide with moments into a metal, as r²SCAN did GaV₄S₈ in our tests, though most such metals had no gap in HSE06 either.", "r²SCAN can give a metal moments that are too large, or that the real one lacks, and can choose the wrong order."], "values": {"mean_charges_e": {"Ni": 0.67, "Zr": 2.09, "S": -1.13}, "mean_basin_volumes_Å3": {"Ni": 11.1, "Zr": 12.5, "S": 25.5}}, "structure": {"cell": {"a": 11.616, "b": 7.273, "c": 8.539, "beta": 132.69}, "sites": [["Ni", "2a", 0, 0, 0], ["Zr", "4h", 0, 0.2526, 0.5], ["Zr", "4i", 0.2636, 0, 0.0021], ["S", "4i", 0.0355, 0, 0.3224], ["S", "4i", 0.4504, 0, 0.6608], ["S", "8j", 0.202, 0.2385, 0.1638]], "relaxed_in": "r²SCAN", "starting_structure": "a guess, made by putting other elements into another crystal's structure, and relaxing or resizing it with learned potentials"}, "ground_state": {"method": "r²SCAN", "program": "our DFT code", "energy_above_hull_meV_per_atom": 50, "magnetic_order": "antiferromagnetic"}, "run_times": {"this_property": ["Our DFT code, r²SCAN single point with Bader charges (26 atoms, 180 k-points, spin-polarised): 4.1 min on 16 vCPUs (Intel Xeon)."]}}